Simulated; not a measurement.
{"material": "Pm-3m NiAl(110) on I-42d AgGaS₂(101)", "family": "metals on semiconductors and insulators", "design": {"substrate": "AgGaS2", "film": "NiAl", "fit": 1}, "method": "One abrupt interface between two stoichiometric slabs in vacuum, at 0 K, with the film strained to the substrate. Indices are on the axes of each space group's standard setting. Each crystal was relaxed beforehand in r²SCAN+rVV10 in VASP. The learned potential PET-MAD ranked its faces and endings, and with D3 chose the arrangement, and but for magnetic metals and some other magnets set the film's thinning and inner displacements and each slab's far face, which DFT holds as they are. r²SCAN+rVV10 in our DFT code (PAW, 480 eV, dipole correction) relaxed up to 6 Å on each side of the interface, and the same atoms of each slab alone, for up to three pairs of endings. The values are those of the pair with the highest work of separation less the cost of its two cuts, which is the potential's less what the bare slabs gain in DFT. Band edges are those of the unstrained bulk crystals in HSE06, plus any spin–orbit shift from r²SCAN in VASP, lined up by the atoms' potentials in each slab's middle, and followed to the interface along any field there.", "check_against_measurements": {"summary": "The barriers were compared with published measurements on 249 pairs, whatever face was measured and with a pair's two barriers related by its measured gap, and were 0.45 eV off for electrons and 0.53 for holes (root mean square), with the largest misses on wide gaps. Their differences between two substrates under one metal beat predicting none, though for electrons only narrowly without the gaps of over 5 eV, but those between two metals on one substrate didn't: they were 0.44 eV off against 0.38, though 70% of those measured at 0.2 eV or more had the right sign. The works were compared with those of 62 pairs, mostly from liquid drops on ceramics or glass and then raised by 28% (the median by which the solid metals' calculated surface energies exceed their liquids' measured surface tensions), and were 0.76 J/m² too high on average, most of all on nitrides, SiC and diamond, and their differences were worse than predicting none (1.04 against 0.54 J/m²). The dipole is unchecked. Where two metals' barriers were calculated to differ by 0.65 eV or more, the measured difference was typically a third of that, so a ranking of metals is the calculation's, and may not hold in real contacts. The 25 electron barriers that were calculated at 0.6 eV or less, with 1.5 eV or more for holes, were 0.5 eV too low on average. About a fifth of the library was added after this comparison: most of its magnets, ordered alloys and semimetals, every crystal of over 24 atoms, and those with Pr, Nd or a noble gas. Eleven electron barriers with those metals, seven of them Cr's, were then 0.77 eV off, or 0.43 without Cr on BN, which was 2.2 eV too low. Three more were stopped unfinished.", "properties": {"electron barrier": {"bar": "missed, with an error in a change of substrate of 0.63 eV, against a bar of 0.40 and 1.31 for predicting no change", "least_change_taken_as_resolved": "0.65 eV"}, "hole barrier": {"bar": "missed, with an error in a change of substrate of 0.80 eV, against a bar of 0.40 and 1.71 for predicting no change", "least_change_taken_as_resolved": "0.8 eV"}}, "failed": {"a barrier's change between two metals on one substrate": "an error of 0.44 eV, against a bar of 0.40 and 0.38 for predicting no change", "work of separation": "an error in a change of 1.04 J/m², against a bar of 0.45 and 0.54 for predicting no change"}}, "known_limit": "Against measurements of liquid metals on crystals with a gap, this method's works of separation did worse than predicting no change. They are those of ideal, clean faces, and can be many times the measured ones, above all on diamond, SiC and nitrides. Our DFT code often warns that a k-mesh, which is shifted off Γ, lacks the crystal's symmetry. For 107 bulk crystals with that warning, the HSE06 gaps were within 0.1 eV of VASP's. Its effect on the slabs is untested.", "warnings": ["Nothing tests how far the two crystals would react in time, or whether this interface could be grown. Other faces, endings or oxygen contents can give very different values."], "caution": "Some of these results are doubtful; see the notes after them.", "substrate": {"formula": "AgGaS2", "space_group": "I-42d", "lattice_lengths_A": [5.735, 5.735, 10.313], "face": "(101)", "cells_in_the_ending": 1, "outer_planes_before_relaxing": "Ag, S at 0.6 Å, Ag at 1.3 Å, S at 2.1 Å", "on_the_relaxed_bare_face": "each element's outermost atom lies at a depth of 0.0 Å for S, 0.4 Å for Ag and 2.0 Å for Ga", "hse06_gap_eV": 2.27, "r2scan_rvv10_gap_without_spin_orbit_coupling_eV": 1.56, "spin_orbit_coupling_included": true, "bare_ionisation_energy_eV": 6.22, "bare_electron_affinity_eV": 3.95}, "film": {"formula": "NiAl", "space_group": "Pm-3m", "lattice_lengths_A": [2.857, 2.857, 2.857], "face": "(110)", "cells_in_the_ending": 1, "outer_planes_before_relaxing": "NiAl, NiAl at 2.0 Å", "on_the_relaxed_bare_face": "each element's outermost atom lies at a depth of 0.0 Å for Al and 0.2 Å for Ni", "note": "The lattice lengths are the unstrained crystal's, and the bare levels the strained film's.", "bare_work_function_eV": 4.88}, "fit": "6 cells of NiAl(110) on 2 of AgGaS₂(101), with [001] along [010], in 67.7 Å² and 152 atoms; the film is strained by +0.4% and −2.7% in the plane and +0.2% along its normal", "values": {"electron_barrier_eV": 0.72, "hole_barrier_eV": 1.55, "work_of_separation_J_per_m2": 1.42, "shortest_distance_across_A": 2.34, "interface_dipole_eV": 0.21}, "standard_errors": {}, "definitions": {"electron_barrier_eV": "The substrate's conduction edge less the Fermi level.", "hole_barrier_eV": "The Fermi level less the substrate's valence edge.", "work_of_separation_J_per_m2": "The energy to part the interface into two relaxed slabs, with the film still strained.", "shortest_distance_across_A": "The shortest distance between an atom of the substrate and one of the film.", "interface_dipole_eV": "How far joining raises the film's levels against the substrate's, from where a common vacuum level puts them."}, "search": ["the learned potential PET-MAD, with D3's dispersion, relaxed 32 placings of 2 pairs of endings, and has a work of separation of 1.40 J/m² for this one", "AgGaS₂ ends, before relaxing and in one cell of its face, in Ag, S at 0.6 Å, Ag at 1.3 Å, S at 2.1 Å", "NiAl ends, before relaxing and in one cell of its face, in NiAl, NiAl at 2.0 Å"], "other_endings": ["in the same DFT with AgGaS₂ ending in S, Ga at 0.4 Å, S at 1.1 Å, Ga at 1.7 Å, which ranks 0.30 J/m² behind: electron barrier 0.66 eV, hole barrier 1.61 eV, dipole −0.09 eV and work of separation 1.12 J/m², with a bare ionisation energy of 6.58 eV for AgGaS₂ and Ni–Ga nearest across (its joined cell's furthest atom, of Ga, moved 0.79 Å; less sure, for the start of a reaction or of mixing)"], "bonding": "shortest distance across 2.34 Å (Ni–S, the film's atom first); contacts within 1.17 times their covalent radii and 0.7 Å of both atoms' shortest: Ni–S 3.0 per nm² at 2.34–2.36 Å, Al–S 3.0 per nm² at 2.38–2.40 Å, Ni–Ag 11.8 per nm² at 2.53–2.75 Å, Al–Ag 10.3 per nm² at 2.59–2.97 Å", "structure": {"cell_A": [[5.735, 0.0, 0.0], [0.0, 11.8, 0.0], [0.0, 0.0, 50.4]], "symbols": "S Ga S Ga S Ag S Ag S Ga S Ga S Ag S Ag S Ga S Ga S Ag S Ag S Ga S Ga S Ag S Ag S Ga S Ga S Ag S Ag S Ga S Ga S Ag S Ag S Ga S Ga S Ag S Ag S Ga S Ga S Ag S Ag S Ga S Ga S Ag S Ag S Ga S Ga S Ag S Ag Ni Al Ni Al Ni Al Ni Al Ni Al Ni Al Ni Al Ni Al Ni Al Ni Al Ni Al Ni Al Ni Al Ni Al Ni Al Ni Al Ni Al Ni Al Ni Al Ni Al Ni Al Ni Al Ni Al Ni Al Ni Al Ni Al Ni Al Ni Al Ni Al Ni Al Ni Al Ni Al Ni Al Ni Al Ni Al Ni Al", "substrate_atoms": 80, "positions_from_the_learned_potential_A": [[4.38, 3.41, 7.24], [5.39, 5.06, 8.25], [1.59, 1.16, 8.03], [2.87, 2.86, 8.8], [1.55, 4.71, 9.36], [0.13, 0.82, 10.07], [4.06, 2.48, 10.74], [5.73, 4.29, 11.34], [1.43, 0.33, 12.19], [2.87, 2.05, 12.63], [1.65, 3.87, 13.25], [2.87, 5.69, 13.88], [4.3, 1.51, 14.32], [5.73, 3.44, 15.13], [4.08, 5.26, 15.76], [2.87, 1.19, 16.39], [1.43, 3.12, 17.2], [2.87, 4.83, 17.64], [4.52, 0.76, 18.27], [5.73, 2.58, 18.89], [4.3, 4.3, 19.33], [2.87, 0.33, 20.15], [1.22, 2.15, 20.77], [2.87, 3.97, 21.4], [4.3, 0.0, 22.21], [5.73, 1.72, 22.65], [4.52, 3.54, 23.28], [5.73, 5.37, 23.9], [1.43, 1.18, 24.34], [2.87, 3.11, 25.16], [1.22, 4.94, 25.78], [0.23, 0.61, 26.47], [4.45, 2.6, 27.02], [5.73, 4.38, 27.6], [1.68, 0.25, 28.48], [3.04, 2.08, 28.71], [1.79, 3.98, 28.95], [0.62, 0.23, 30.88], [4.37, 1.97, 30.51], [0.57, 4.07, 31.03], [1.52, 9.31, 7.24], [2.53, 10.96, 8.25], [4.46, 7.06, 8.03], [0.01, 8.76, 8.8], [4.42, 10.61, 9.36], [2.99, 6.72, 10.07], [1.19, 8.38, 10.74], [2.86, 10.19, 11.34], [4.3, 6.23, 12.19], [5.73, 7.95, 12.63], [4.52, 9.77, 13.25], [5.73, 11.59, 13.88], [1.43, 7.41, 14.32], [2.87, 9.34, 15.13], [1.22, 11.16, 15.76], [5.73, 7.09, 16.39], [4.3, 9.02, 17.2], [5.73, 10.73, 17.64], [1.65, 6.66, 18.27], [2.87, 8.48, 18.89], [1.43, 10.2, 19.33], [5.73, 6.23, 20.15], [4.08, 8.05, 20.77], [5.73, 9.87, 21.4], [1.43, 5.9, 22.21], [2.87, 7.62, 22.65], [1.65, 9.44, 23.28], [2.87, 11.27, 23.9], [4.3, 7.08, 24.34], [5.73, 9.01, 25.16], [4.08, 10.84, 25.78], [3.1, 6.55, 26.52], [1.53, 8.48, 27.25], [2.9, 10.27, 27.67], [4.55, 6.1, 28.59], [0.04, 8.03, 28.91], [4.48, 9.87, 29.27], [3.55, 4.83, 30.87], [0.75, 7.86, 31.22], [3.35, 8.49, 30.95], [4.99, 10.21, 43.0], [0.69, 0.37, 43.16], [4.99, 0.37, 41.02], [0.68, 10.2, 41.08], [4.99, 10.2, 39.05], [0.69, 0.37, 39.04], [4.98, 0.37, 37.03], [0.68, 10.2, 37.04], [5.0, 10.19, 35.03], [0.69, 0.37, 35.06], [5.0, 0.38, 33.13], [0.69, 10.26, 32.94], [4.99, 6.27, 43.0], [0.69, 8.24, 43.16], [4.99, 8.24, 41.02], [0.68, 6.27, 41.08], [4.99, 6.27, 39.05], [0.69, 8.24, 39.04], [4.98, 8.23, 37.03], [0.69, 6.27, 37.03], [5.0, 6.28, 35.01], [0.67, 8.23, 35.04], [5.03, 8.26, 33.03], [0.68, 6.17, 32.89], [4.99, 2.34, 43.0], [0.69, 4.31, 43.16], [4.99, 4.3, 41.02], [0.68, 2.34, 41.08], [4.99, 2.34, 39.05], [0.69, 4.3, 39.04], [4.99, 4.3, 37.05], [0.68, 2.34, 37.02], [4.96, 2.34, 34.97], [0.69, 4.29, 35.04], [4.94, 4.31, 33.16], [0.72, 2.33, 33.0], [2.12, 10.21, 43.0], [3.55, 0.37, 43.16], [2.12, 0.37, 41.02], [3.55, 10.2, 41.08], [2.12, 10.2, 39.05], [3.55, 0.37, 39.04], [2.12, 0.37, 37.04], [3.55, 10.2, 37.03], [2.11, 10.19, 35.03], [3.55, 0.36, 35.02], [2.1, 0.37, 33.12], [3.55, 10.24, 32.97], [2.12, 6.27, 43.0], [3.55, 8.24, 43.16], [2.12, 8.24, 41.02], [3.55, 6.27, 41.08], [2.12, 6.27, 39.05], [3.55, 8.24, 39.04], [2.12, 8.24, 37.03], [3.55, 6.27, 37.03], [2.1, 6.28, 35.0], [3.57, 8.24, 35.01], [2.09, 8.25, 33.13], [3.56, 6.3, 33.0], [2.12, 2.34, 43.0], [3.55, 4.31, 43.16], [2.12, 4.3, 41.02], [3.55, 2.34, 41.08], [2.12, 2.34, 39.05], [3.55, 4.3, 39.04], [2.12, 4.3, 37.04], [3.56, 2.34, 37.03], [2.14, 2.34, 35.01], [3.55, 4.31, 35.06], [2.17, 4.3, 33.12], [3.53, 2.32, 32.7]], "relaxed_positions_A": [[4.38, 3.41, 7.24], [5.39, 5.06, 8.25], [1.59, 1.16, 8.03], [2.87, 2.86, 8.8], [1.55, 4.71, 9.36], [0.13, 0.82, 10.07], [4.06, 2.48, 10.74], [5.73, 4.29, 11.34], [1.43, 0.33, 12.19], [2.87, 2.05, 12.63], [1.65, 3.87, 13.25], [2.87, 5.69, 13.88], [4.3, 1.51, 14.32], [5.73, 3.44, 15.13], [4.08, 5.26, 15.76], [2.87, 1.19, 16.39], [1.43, 3.12, 17.2], [2.87, 4.83, 17.64], [4.52, 0.76, 18.27], [5.73, 2.58, 18.89], [4.3, 4.3, 19.33], [2.87, 0.33, 20.15], [1.22, 2.15, 20.77], [2.87, 3.97, 21.4], [4.3, 0.0, 22.21], [5.73, 1.72, 22.65], [4.52, 3.54, 23.28], [5.73, 5.37, 23.9], [1.43, 1.18, 24.34], [2.87, 3.11, 25.16], [1.22, 4.94, 25.78], [0.24, 0.62, 26.49], [4.45, 2.6, 27.01], [5.72, 4.38, 27.6], [1.67, 0.24, 28.49], [3.01, 2.08, 28.71], [1.79, 4.0, 28.92], [0.62, 0.27, 30.91], [4.37, 2.05, 30.49], [0.61, 4.06, 31.04], [1.52, 9.31, 7.24], [2.53, 10.96, 8.25], [4.46, 7.06, 8.03], [0.01, 8.76, 8.8], [4.42, 10.61, 9.36], [2.99, 6.72, 10.07], [1.19, 8.38, 10.74], [2.86, 10.19, 11.34], [4.3, 6.23, 12.19], [5.73, 7.95, 12.63], [4.52, 9.77, 13.25], [5.73, 11.59, 13.88], [1.43, 7.41, 14.32], [2.87, 9.34, 15.13], [1.22, 11.16, 15.76], [5.73, 7.09, 16.39], [4.3, 9.02, 17.2], [5.73, 10.73, 17.64], [1.65, 6.66, 18.27], [2.87, 8.48, 18.89], [1.43, 10.2, 19.33], [5.73, 6.23, 20.15], [4.08, 8.05, 20.77], [5.73, 9.87, 21.4], [1.43, 5.9, 22.21], [2.87, 7.62, 22.65], [1.65, 9.44, 23.28], [2.87, 11.27, 23.9], [4.3, 7.08, 24.34], [5.73, 9.01, 25.16], [4.08, 10.84, 25.78], [3.09, 6.56, 26.53], [1.51, 8.49, 27.24], [2.89, 10.27, 27.67], [4.54, 6.11, 28.58], [0.04, 8.04, 28.92], [4.46, 9.86, 29.27], [3.58, 4.83, 30.87], [0.76, 7.81, 31.21], [3.38, 8.44, 30.98], [5.0, 10.2, 43.07], [0.7, 0.37, 43.23], [5.0, 0.37, 41.09], [0.7, 10.2, 41.15], [5.0, 10.2, 39.12], [0.7, 0.37, 39.11], [4.99, 0.37, 37.09], [0.7, 10.2, 37.09], [5.02, 10.18, 35.03], [0.7, 0.37, 35.11], [5.03, 0.37, 33.18], [0.71, 10.27, 32.94], [5.0, 6.27, 43.07], [0.7, 8.24, 43.23], [5.0, 8.23, 41.09], [0.7, 6.27, 41.15], [5.0, 6.27, 39.12], [0.7, 8.23, 39.11], [5.0, 8.23, 37.08], [0.7, 6.26, 37.08], [5.02, 6.27, 35.02], [0.69, 8.22, 35.08], [5.08, 8.25, 33.03], [0.7, 6.13, 32.92], [5.0, 2.34, 43.07], [0.7, 4.3, 43.23], [5.0, 4.3, 41.09], [0.7, 2.33, 41.15], [5.0, 2.33, 39.12], [0.7, 4.3, 39.11], [5.0, 4.3, 37.1], [0.7, 2.33, 37.07], [4.97, 2.33, 34.99], [0.7, 4.28, 35.07], [4.94, 4.28, 33.18], [0.73, 2.32, 33.03], [2.13, 10.2, 43.07], [3.57, 0.37, 43.23], [2.13, 0.37, 41.09], [3.57, 10.2, 41.15], [2.13, 10.2, 39.12], [3.57, 0.37, 39.11], [2.14, 0.37, 37.1], [3.57, 10.2, 37.07], [2.12, 10.18, 35.04], [3.56, 0.35, 35.06], [2.11, 0.36, 33.16], [3.57, 10.24, 32.99], [2.13, 6.27, 43.07], [3.57, 8.24, 43.23], [2.13, 8.23, 41.09], [3.57, 6.27, 41.15], [2.13, 6.27, 39.12], [3.57, 8.23, 39.11], [2.14, 8.23, 37.07], [3.57, 6.27, 37.07], [2.11, 6.27, 35.01], [3.58, 8.23, 35.02], [2.07, 8.24, 33.13], [3.57, 6.29, 33.01], [2.13, 2.34, 43.07], [3.57, 4.3, 43.23], [2.13, 4.3, 41.09], [3.57, 2.33, 41.15], [2.13, 2.33, 39.12], [3.57, 4.3, 39.11], [2.13, 4.3, 37.1], [3.57, 2.33, 37.08], [2.17, 2.33, 35.02], [3.56, 4.31, 35.1], [2.2, 4.27, 33.15], [3.55, 2.28, 32.72]], "largest_force_eV_per_A": 0.016}, "notes_on_the_results": {"warnings": ["The joined cell has rearranged, moving an atom of Ag in AgGaS₂ by 1.5 Å, and another search could end elsewhere."]}, "run_times": ["structure search with the learned potential PET-MAD and D3 (152 atoms): 298 s on 16 vCPUs (AMD EPYC).", "r²SCAN+rVV10 potentials and edges of a bulk crystal in our DFT code (8 atoms): 6 s on 16 vCPUs (AMD EPYC).", "HSE06 band edges of a bulk crystal in our DFT code (8 atoms): 11 s on 16 vCPUs (AMD EPYC).", "r²SCAN+rVV10 relaxation of a slab in our DFT code, 5 runs (72 to 152 atoms): 75 to 945 s each on 16 vCPUs (AMD EPYC).", "r²SCAN+rVV10 single point of a slab in our DFT code, 2 runs (152 atoms): 297 to 368 s each on 60 vCPUs (AMD EPYC).", "r²SCAN+rVV10 single point of a slab in our DFT code, 3 runs (72 to 80 atoms): 64 to 130 s each on 16 vCPUs (AMD EPYC)."]}